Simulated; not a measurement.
{"property": "local vibrational modes of a defect", "host": "wurtzite AlN", "formula": "AlN", "defect": "Si on a site of Al paired with Zn on a site of Al", "symbol": "Si_Al–Zn_Al", "charge": "0", "space_group_of_the_host": "P6_3mc", "series": ["Local modes of Si on a site of Al paired with another defect, in wurtzite AlN", "Local modes of Si_Al–Zn_Al in wurtzite AlN, by charge", "Local modes of Si_Al–Zn_Al(0) across hosts"], "method": "Every value is calculated by DFT, and not measured, in the plane-wave PAW program VASP 6.6.1, and is in the meta-GGA r²SCAN unless it's under another method's name. The cell has 72 sites, on the lattice of r²SCAN in our DFT code, with one mean-value k-point, a cutoff of 500 eV and the PAW files Al, N_GW_new, Si and Zn_GW. Each run began with a rough one in PBEsol. The form and spin that it starts from were the lowest at this charge in HSE06, in a search of many sites, shapes and spins in our DFT code, on an earlier build, in which this charge is stable for some Fermi levels. That leaves out states whose carrier spreads into the host's bands. Such a search misses a lower form in about 4% of cases. r²SCAN relaxed that start, and moved the light atom (Si#1) by ±0.02 Å along three axes. The other force constants began as the perfect supercell's in r²SCAN, with guessed springs for new bonds. Those that a local mode needs were then calculated, by further moves along it, until at least 95% of it lay along calculated moves. That analysis is by our own code. To compare methods, the screened hybrid HSE06 and the GGAs PBEsol and RPBE were each set to relax the defect in that cell, and to move one light atom there along its stiffest axis. All keep that one lattice. Each method's own would change its values. There is no dispersion term, spin–orbit coupling, temperature or zero-point expansion of the lattice.", "lab_check": "For modes of heavier atoms, r²SCAN passed a check against 45 measured lines in semiconductors, with none in an oxide. It found no mode for one. Its harmonic values of the rest were 2.0% off on average and 9% at worst, and its changes between defects in one host were 8% off, with the right sign in 269 of the 270 that were over 3%. HSE06 was about 2% off, and PBEsol and RPBE 3 to 4% too low. Over both H and heavier atoms, 45 isotope shifts were 4.6% off. Most of the measured lines were read in abstracts, reviews and tables, and no mode in a gap of the host's bands was among them.", "known_error": "In 95 defects in oxides, nitrides and other crystals with wide gaps, a cell of about twice this size changed local modes by 0.5% on average and 2.6% at most, but for one that relaxed otherwise. A 2×2×2 k-mesh changed those of about 120 defects by 0.2% on average and 3% at most. Harder PAW files at 950 eV changed 115 defects' modes by 0.5% on average and 7% at most. Moving every atom changed three defects' by at most 0.2%. A mode near a band's edge can count as local in one cell and not in another, and one can be missed if it's weakly localised, above all in a gap, or if it lies mostly on a displaced neighbour. Under 1,000 cm⁻¹ HSE06's values, which come from its forces, are now and then rough. ", "definitions": "A local mode here lies outside the perfect crystal's phonon bands (over 1% above their top, or in a gap and 2.5% clear of them), and has at least 30% of its kinetic energy on the light atoms and their neighbours. The defect's other atoms may have modes of their own, which are given apart, and only where they were calculated and lie over 2% above the bands. The point group is that of the atoms within about 3 Å of the defect, to 0.05 Å. Modes that it makes degenerate are given as one, at their mean, since the cell's shape and its k-points can split them, and can lower the point group too. Wavenumbers are harmonic unless they're called anharmonic, and are for each element's commonest isotope. Whether a mode shows in infrared absorption or Raman scattering isn't calculated. A light atom's force constants and own wavenumbers are with every other atom held, along its three principal axes, and aren't lines of a spectrum. Its quartiles are those of the wavenumbers among which its kinetic energy along that axis is shared once all atoms move. Inside the host's bands these are rough, since they rest mostly on the perfect crystal's force constants, and are no sharp lines. A small v is a vacancy.", "structure_in_r²SCAN": {"shape": "One Si lies on a 4-fold site of Al, with 4 N at 1.73 to 1.79 Å. One Zn lies on a 4-fold site of Al, with 4 N at 2.00 to 2.08 Å. Those two atoms are 3.13 Å apart.", "point_group": "C1", "atoms_Å": {"Si#1": "0.000 0.000 0.000", "N#2": "-1.450 -0.739 -0.597", "N#3": "1.464 -0.851 -0.561", "N#4": "0.028 1.697 -0.556", "N#5": "0.008 -0.005 1.789", "Zn#6": "-1.541 -2.721 0.024"}, "largest_force_left_eV/Å": 0.009}, "electrons_in_r²SCAN": {"net_spin_μB": 0, "least_gap_within_one_spin_at_the_k_point_eV": 5.39, "energies_of_other_net_spins_above_it_unrelaxed_eV": {"2 μB": 5.55}}, "top_of_the_host's_phonon_bands_in_r²SCAN": "898 cm⁻¹, from the force constants of a perfect cell of 160 sites. Those lack the long-range field of the longest longitudinal optical waves, which may lie higher, or in a gap. Without that field a gap among the optical bands can also close, and a mode in it then isn't listed.", "local_modes": "In r²SCAN none was found about Si#1, whose motion is shared among the host's own modes, or only weakly localised.", "light_atoms_in_r²SCAN": [{"atom": "Si#1", "neighbours_Å": {"N#2": 1.733, "N#3": 1.784, "N#4": 1.786, "N#5": 1.789}, "principal_axes": [{"axis": "-0.89 -0.33 -0.31", "force_constant_eV/Å²": 35.4, "own_wavenumber_cm⁻¹": 587, "quartiles_cm⁻¹": [340, 500, 760]}, {"axis": "-0.42 0.86 0.29", "force_constant_eV/Å²": 30.1, "own_wavenumber_cm⁻¹": 541, "quartiles_cm⁻¹": [330, 470, 710]}, {"axis": "-0.17 -0.39 0.90", "force_constant_eV/Å²": 28.9, "own_wavenumber_cm⁻¹": 530, "quartiles_cm⁻¹": [290, 440, 690]}]}], "own_wavenumber_of_Si#1_along_its_stiffest_axis": {"by_method_cm⁻¹": {"r²SCAN": 587, "HSE06": 591, "PBEsol": 577, "RPBE": 579}, "methods'_range_as_%_of_their_mean": 2.5}, "bonds_by_method_Å": {"mean from Si#1 to N#2, N#3, N#4 and N#5": {"r²SCAN": 1.773, "HSE06": 1.771, "PBEsol": 1.775, "RPBE": 1.775}}, "host_crystal": {"primitive_cell_Å": ["3.1071 0.0000 0.0000", "-1.5536 2.6908 0.0000", "0.0000 0.0000 4.9789"], "supercell_matrices": {"72 sites": [[-3, -1, -1], [3, 1, -1], [0, -3, 1]]}}, "run_times": ["r²SCAN relaxation, force constants and local modes, in VASP, in the small cell (72 atoms): 804 s on 16 vCPUs (AMD EPYC).", "HSE06 relaxation and displacements, in VASP, in the small cell (72 atoms): 615 s on 16 vCPUs (AMD EPYC).", "PBEsol relaxation and displacements, in VASP, in the small cell (72 atoms): 131 s on 16 vCPUs (AMD EPYC).", "RPBE relaxation and displacements, in VASP, in the small cell (72 atoms): 107 s on 16 vCPUs (AMD EPYC).", "r²SCAN single point at another spin, in VASP, in the small cell (72 atoms): 121 s on 16 vCPUs (AMD EPYC)."]}